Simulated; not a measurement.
{"property": "how strain changes a point defect's energies", "host": "rock-salt MgO", "formula": "MgO", "defect": "Al on a site of Mg paired with an interstitial H", "symbol": "Al_Mg–H_i", "method": "Plane-wave PAW DFT, in a supercell of 160 sites with one k-point away from Γ, Gaussian smearing of 0.01 eV and no symmetry, at 0 K and without vibrations, dispersion or spin–orbit coupling. Each charge starts from its own lowest site, structure and spin, which a search of many sites, rebonded shapes and random moves had found in r²SCAN and HSE06, without strain and with an older build. HSE06 relaxed the atoms to 0.005 eV/Å without strain, and to 0.01 at each strain of the series. DD-r²SCAN and r²SCAN each moved the atoms again, without strain. Each method has its own lattice and elastic constants, and its cutoff's middle is 510 eV in HSE06, 570 eV in DD-r²SCAN and 570 eV in r²SCAN. DD-r²SCAN is a dielectric-dependent global hybrid on r²SCAN, whose 33.3% of exact exchange is the inverse of r²SCAN's optical permittivity. G₀W₀ gives only the slope of the host's gap, on r²SCAN's orbitals and lattice and among 6×6×6 k-points. Each relaxed cell was searched for lower electronic states. A strained one starts from the unstrained structure and magnetic order, so another form may come lower under strain. Dipoles come from the stress less the perfect supercell's, averaged over the defect's own symmetry. Charged formation energies have Kumagai and Oba's correction, with r²SCAN's static permittivity and its slope in the strain. Their dipoles take the band edge's own slope, in place of the program's estimated offset.", "known_error": "Against measurements, and as a share of their mean size, HSE06 missed the volumes of 12 dopants in Si, Ge, GaAs and diamond by 20% on average, the pressure shifts of 16 levels in Si, Ge, GaAs and InP by 19%, and the traceless dipoles of 6 defects in Si and diamond by 26%, with every clear sign right. Most of those levels' shifts are largely the band's own. No other host was checked, and so no oxide or nitride.", "definitions": "Strain and stress are positive in tension. The conventional cell's a lies along x and its b in the plane of x and y, and tensors are listed as xx, yy, zz, yz, xz and xy. The elastic dipole is minus the formation energy's slope in the strain, with the atoms' chemical potentials fixed. The relaxation volume is that energy's slope in the pressure, where 1 Å³ is 6.24 meV/GPa. It's the crystal's change of volume at a fixed number of sites. An atom's listed neighbours are only its nearest, and may leave out bonds that are over about a tenth longer. A charged defect's values depend on where its electrons go, and have the Fermi level tied to the valence band's top unless they name the conduction band. Where a strain splits either edge, dipoles and slopes take its mean, while the series takes the highest valence state and the lowest conduction one. Under biaxial strain the crystal is a film on the named plane with a free face, and under uniaxial stress a bar along the named direction with free sides, both by linear elasticity. Slopes are for the printed orientation under each equivalent plane or direction. The series takes at each sign the one that lowers the energy most, as if the defect could turn. Each charge is oriented and turned by itself, so the difference of two charges' printed slopes needn't be a level's.", "notes": ["At the charge +2: In the search this pair lay above its separated parts at every Fermi level, so it isn't bound, and would last only while they can't move."], "host_crystal": {"space_group": "Fm-3m", "a_b_c_Å": {"HSE06": [4.202, 4.202, 4.202], "DD-r²SCAN": [4.166, 4.166, 4.166], "r²SCAN": [4.204, 4.204, 4.204]}, "volume_per_atom_Å3": {"HSE06": 9.27, "DD-r²SCAN": 9.04, "r²SCAN": 9.29}, "bulk_modulus_GPa": {"HSE06": 167, "DD-r²SCAN": 181, "r²SCAN": 167}, "elastic_constants_in_HSE06_GPa": {"C11": 306, "C12": 97, "C44": 155}, "band_gap_eV": {"HSE06": 6.55, "DD-r²SCAN": 8.94, "r²SCAN": 5.69}, "gap_under_pressure_meV_per_GPa": {"HSE06": 64.5, "DD-r²SCAN": 64.7, "r²SCAN": 61.2, "G₀W₀": 73.0}, "dipole_to_add_per_unit_charge_for_the_conduction_band_in_HSE06_eV": [10.8, 10.8, 10.8, 0.0, 0.0, 0.0]}, "states": [{"charge": 2, "net_spin_μB": 0, "structure_in_HSE06": {"point_group_within_0.1_Å": "3m", "in_words": "One H lies between the sites, with 1 O at 0.97 Å. One Al has 6 O at 1.96 to 1.98 Å, and lies on a site of Mg, which in the perfect crystal has 6 neighbours at a mean 2.10 Å.", "nearest_atoms_Å": ["Al 0.76 -0.76 0.76", "H -0.76 0.76 -0.76", "O -1.32 1.32 -1.32", "O 0.76 -0.76 2.72", "O 0.76 -2.72 0.76", "O 2.72 -0.76 0.76", "O 0.73 -0.73 -1.21", "O -1.21 -0.73 0.73", "O 0.73 1.21 0.73"]}, "Bader_charges_and_volumes_in_HSE06": "H +0.51 e and 1.4 Å³; Al +2.57 e and 3.3 Å³; the perfect host's Mg +1.74 e and 4.5 Å³; the perfect host's O -1.74 e and 14.1 Å³", "elastic_dipole_eV": {"HSE06": [2.9, 2.9, 2.9, 2.1, -2.1, 2.1], "DD-r²SCAN": [2.8, 2.8, 2.8, 2.1, -2.1, 2.1], "r²SCAN": [3.3, 3.3, 3.3, 2.1, -2.1, 2.1]}, "relaxation_volume_Å3": {"HSE06": 2.8, "DD-r²SCAN": 2.4, "r²SCAN": 3.1}, "relaxation_volume_with_the_Fermi_level_at_the_conduction_band_Å3": {"HSE06": 23.4, "DD-r²SCAN": 23.2, "r²SCAN": 22.7}, "slopes_of_the_formation_energy": {"meV_per_%_of_biaxial_strain": {"(0 0 1), (0 1 0), (1 0 0)": {"HSE06": -39, "DD-r²SCAN": -39, "r²SCAN": -45}}, "meV_per_%_of_strain_under_uniaxial_stress": {"[1 1 0], [1 0 -1], [0 1 1]": {"HSE06": -41, "DD-r²SCAN": -41, "r²SCAN": -43}, "[1 -1 0], [1 0 1], [0 1 -1]": {"HSE06": 3, "DD-r²SCAN": 5, "r²SCAN": 0}}}}, {"charge": 0, "net_spin_μB": 0, "structure_in_HSE06": {"point_group_within_0.1_Å": "m", "in_words": "One Al has 6 O at 1.79 to 2.02 Å, and lies on a site of Mg, which in the perfect crystal has 6 neighbours at a mean 2.10 Å. One H lies between the sites, with 4 Mg at 1.72 to 1.89 Å. The host's other largest moves are O by 0.45 Å.", "nearest_atoms_Å": ["Al 0.47 1.60 0.47", "H -0.47 -1.60 -0.47", "Mg 0.42 -2.76 0.42", "Mg -1.61 -0.60 0.43", "Mg 0.43 -0.60 -1.61", "O 0.60 -0.18 0.60", "Mg -1.59 -2.64 -1.59", "O 0.46 3.53 0.45", "O -1.53 1.56 0.45", "O 0.45 1.56 -1.52", "O 0.46 1.61 2.49", "O 2.50 1.62 0.45"]}, "Bader_charges_and_volumes_in_HSE06": "Al +2.57 e and 3.3 Å³; H -0.80 e and 5.7 Å³", "elastic_dipole_eV": {"HSE06": [5.2, 10.8, 5.2, 1.6, -0.4, 1.6], "DD-r²SCAN": [5.4, 11.2, 5.4, 1.7, -0.4, 1.7], "r²SCAN": [5.2, 10.7, 5.2, 1.6, -0.4, 1.6]}, "relaxation_volume_Å3": {"HSE06": 6.8, "DD-r²SCAN": 6.5, "r²SCAN": 6.8}, "slopes_of_the_formation_energy": {"meV_per_%_of_biaxial_strain": {"(0 0 1), (1 0 0)": {"HSE06": -127, "DD-r²SCAN": -134, "r²SCAN": -127}, "(0 1 0)": {"HSE06": -35, "DD-r²SCAN": -41, "r²SCAN": -39}}, "meV_per_%_of_strain_under_uniaxial_stress": {"[1 1 0], [0 1 1]": {"HSE06": -77, "DD-r²SCAN": -80, "r²SCAN": -77}, "[1 -1 0], [0 1 -1]": {"HSE06": -43, "DD-r²SCAN": -45, "r²SCAN": -44}, "[1 0 -1]": {"HSE06": -21, "DD-r²SCAN": -24, "r²SCAN": -23}, "[1 0 1]": {"HSE06": -12, "DD-r²SCAN": -14, "r²SCAN": -14}}}}], "levels": [{"transition": "(+2/0)", "above_the_valence_band_eV": {"HSE06": 4.33, "DD-r²SCAN": 5.52, "r²SCAN": 3.5}, "growth_of_its_distance_from_the_valence_band_meV_per_GPa": {"HSE06": 12, "DD-r²SCAN": 13, "r²SCAN": 11}, "growth_of_its_distance_from_the_conduction_band_meV_per_GPa": {"HSE06": 52, "DD-r²SCAN": 52, "r²SCAN": 50}}], "agreement_of_the_methods": "Each of the defect's volumes and slopes has 3 methods. Of the 13 that aren't close to zero, they agree on every sign, and their range is a median 6% of the largest size. They agree on the order of the charges' volumes.", "series_in_HSE06": {"hydrostatic_pressure": {"volume_change_%": [-1.5, 0.0, 1.5], "pressure_GPa": [2.59, 0.0, -2.42], "band_gap_eV": [6.718, 6.554, 6.395], "charge_+2": {"change_in_formation_energy_meV": [42, 0, -42], "the_same_at_the_conduction_band_meV": [370, 0, -361], "mean_distance_from_H_to_its_1_nearest_O_Å": [0.966, 0.967, 0.967], "mean_distance_from_Al_to_its_6_nearest_O_Å": [1.96, 1.967, 1.973]}, "charge_0": {"change_in_formation_energy_meV": [106, 0, -105], "mean_distance_from_Al_to_its_3_nearest_O_Å": [1.899, 1.904, 1.909], "mean_distance_from_H_to_its_4_nearest_Mg_Å": [1.772, 1.784, 1.796]}, "(+2/0)_above_the_valence_band_eV": [4.364, 4.332, 4.3]}, "biaxial_strain_on_(0 0 1)_unless_another_is_named": {"strain_%": [-2.0, -1.0, 0.0, 1.0, 2.0], "stress_GPa": [-7.76, -3.63, 0.0, 3.2, 6.02], "volume_change_per_unit_strain": 1.36, "band_gap_eV": [6.792, 6.671, 6.554, 6.392, 6.232], "rise_of_the_valence_top_beyond_its_mean_slope_meV": [51, 29, 0, 15, 28], "charge_+2": {"change_in_formation_energy_meV": [152, 90, 0, -18, -53], "the_same_at_the_conduction_band_meV": [628, 323, 0, -342, -698], "mean_distance_from_H_to_its_1_nearest_O_Å": [0.966, 0.967, 0.967, 0.966, 0.966], "mean_distance_from_Al_to_its_6_nearest_O_Å": [1.953, 1.96, 1.967, 1.973, 1.978]}, "charge_0": {"plane": ["(0 1 0)", "(0 1 0)", null, "(0 0 1)", "(0 0 1)"], "change_in_formation_energy_meV": [-5, 16, 0, -142, -312], "mean_distance_from_Al_to_its_3_nearest_O_Å": [1.892, 1.898, 1.904, 1.902, 1.901], "mean_distance_from_H_to_its_4_nearest_Mg_Å": [1.782, 1.782, 1.784, 1.8, 1.821]}, "(+2/0)_above_the_valence_band_eV": [4.253, 4.295, 4.332, 4.269, 4.202]}, "uniaxial_stress_along_[1 1 0]_unless_another_is_named": {"strain_%": [-1.0, 0.0, 1.0], "stress_GPa": [-3.36, 0.0, 3.15], "volume_change_per_unit_strain": 0.65, "band_gap_eV": [6.59, 6.554, 6.438], "rise_of_the_valence_top_beyond_its_mean_slope_meV": [33, 0, 45], "charge_+2": {"direction": ["[1 -1 0]", null, "[1 1 0]"], "change_in_formation_energy_meV": [61, 0, 46], "the_same_at_the_conduction_band_meV": [132, 0, -187], "mean_distance_from_H_to_its_1_nearest_O_Å": [0.967, 0.967, 0.967], "mean_distance_from_Al_to_its_6_nearest_O_Å": [1.963, 1.967, 1.969]}, "charge_0": {"direction": ["[1 0 1]", null, "[1 1 0]"], "change_in_formation_energy_meV": [8, 0, -84], "mean_distance_from_Al_to_its_3_nearest_O_Å": [1.901, 1.904, 1.901], "mean_distance_from_H_to_its_4_nearest_Mg_Å": [1.782, 1.784, 1.793]}, "(+2/0)_above_the_valence_band_eV": [4.305, 4.332, 4.267]}}, "run_times": ["HSE06 relaxation and search for lower states of the perfect supercell, in the DFT code (160 atoms): 27 s on one H100.", "HSE06 relaxation and search for lower states, in the DFT code, 2 runs (161 atoms): 27 to 32 s each on one H100.", "HSE06 relaxations and searches for lower states under strain of the perfect supercell, in the DFT code (160 atoms): 40 s on one H100.", "HSE06 relaxations and searches for lower states under strain of the perfect supercell, in the DFT code, 5 runs (160 atoms): 38 to 82 s each on one H200.", "HSE06 relaxations and searches for lower states under strain, in the DFT code, 2 runs (161 atoms): 157 to 158 s each on one H100.", "DD-r²SCAN relaxation and search for lower states of the perfect supercell, in the DFT code (160 atoms): 33 s on one H200.", "DD-r²SCAN relaxation and search for lower states, in the DFT code, 2 runs (161 atoms): 39 to 43 s each on one H100.", "r²SCAN relaxation and search for lower states of the perfect supercell, in the DFT code (160 atoms): 104 s on 8 vCPUs (AMD EPYC).", "r²SCAN relaxation and search for lower states, in the DFT code, 2 runs (161 atoms): 161 to 162 s each on 8 vCPUs (AMD EPYC)."]}